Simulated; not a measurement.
{"property": "ideal tensile strength", "host": "SiO2", "host_structure": "α-quartz", "load": "tension along [1 0 -1 -1]", "series": ["Ideal strengths of α-quartz SiO2", "The ideal strength of α-quartz crystals in tension along [1 0 -1 -1]"], "definition": "The crystal is stretched along [1 0 -1 -1], which is z, with its atoms and the other five stresses relaxed. The x axis is along [-1 2 -1 0]. The ideal strength is the first peak of the true stress against the engineering strain, along a path that keeps the cell's periodicity and the symmetry that the load leaves. It is an upper bound for a crystal with no defects, and real ones usually fail far below it.", "method": "r²SCAN, PBEsol and RPBE each relaxed the crystal and followed its own path, in VASP 6.6.1 (a patched build), in a cell of 9 atoms with 144 k-points and Gaussian smearing of 0.07 eV. All values are from plane waves to 600 eV and the PAW datasets Si and O_GW_new. Stresses were corrected for the basis's Pulay stress. An optimiser of ours relaxed whatever the load's symmetry leaves free, until what was left should change the stress by about 1% or 0.02 GPa, though a point, even the peak, can be some 6% high where the crystal is about to give way. The highest point was then nudged, within that symmetry, and relaxed again more tightly. A fall of under 2% or 0.03 GPa isn't counted as a peak. The peak is the highest calculated point, so its strain can be off by half a step, and its stress can be about 2% low. HSE06 is a single point at r²SCAN's peak, on 36 k-points. Its stress is the slope of its energy along that path, with r²SCAN's change to the finer mesh added, so it only estimates its own peak. The runs had no spin. r²SCAN's path was tested near its highest stress, and further back if it was unstable there. The test took the phonons by finite displacements (Phonopy), at the 2 wavevectors of a supercell of 18 atoms with 30 k-points, and long waves in every direction from the elastic constants under that stress. It misses instabilities at other wavevectors, and any that has healed by that strain. Wavevectors are in the conventional cell's reciprocal vectors. Gaps are those on the k-mesh. There is no spin–orbit coupling, zero-point motion or temperature.", "known_errors": "On the cases calculated so far, the main method missed its check against published measurements, most of them taken from abstracts or at second hand: the limit in tension should be at least the strength of the best whiskers, nanowires and sheets, and was 2.4 times that at the median of 31 axes. But it was over 10% below in 5, mostly fcc metals along [1 1 0], whose measurements are themselves doubtful. Over all, the order was right in 84% of the pairs whose measurements differ by over 30%. In a sample of cases, a finer k-mesh with less smearing moved most peaks by under 1%, but several metals' by up to 7%. Where a curve pauses, the mesh can also decide whether that pause counts as the first peak, and so change the value severalfold. Single points in a second code, our DFT code, on the same structures gave most peak stresses within 2%, and all over 1 GPa within 6%. Where PBEsol's peak was estimated in the same way as HSE06's, as a test, it missed that functional's own by 1% at the median, but by over 10% in a few cases.", "doubts": ["Some of these results are doubtful; see the notes after them."], "peak_stress_GPa": {"r2SCAN": 5.06, "PBEsol": 3.83, "RPBE": 42.0, "HSE06": 3.61}, "agreement": "The methods span 38.4 GPa, or 282% of their mean size.", "strain_at_the_peak_percent": {"r2SCAN": 4.7, "PBEsol": 4.1, "RPBE": 28.9}, "how_the_path_ends": {"r2SCAN": "The stress falls steeply or the crystal gives way between the peak and a strain of 5.0%.", "PBEsol and RPBE": "The stress passes through a smooth peak."}, "earlier_instability": "In r²SCAN no tested phonon or long wave is clearly unstable at a strain of 4.4%, where the stress is 97% of its highest.", "peak_stress_over_modulus_under_this_load_r2SCAN": 0.04, "unstrained_crystal": {"space_group": "P3_121 (152)", "conventional_cell_to_which_the_indices_refer": {"r2SCAN": {"a_ang": 4.915, "c_ang": 5.412, "gamma": 120.0}, "PBEsol": {"a_ang": 4.949, "c_ang": 5.442, "gamma": 120.0}, "RPBE": {"a_ang": 5.098, "c_ang": 5.579, "gamma": 120.0}}, "modulus_under_this_load_from_the_elastic_constants_r2SCAN_GPa": 126, "the_same_from_a_parabola_through_the_path's_first_three_points_r2SCAN_GPa": 134, "structure_r2SCAN": {"cell_ang": [[-2.457, 2.284, 3.592], [4.915, 0.0, 0.0], [0.0, 4.567, -2.904]], "atoms_ang": ["Si -1.151 2.592 0.714", "Si 2.302 3.045 -1.936", "Si 1.306 1.214 1.909", "O 0.313 1.931 0.854", "O -1.093 4.177 1.025", "O 0.779 5.991 0.515", "O 1.365 4.196 -1.305", "O 3.237 2.382 -0.795", "O 2.770 1.875 1.770"]}}, "path_r2SCAN": {"columns": ["strain_percent", "stress_GPa", "energy_meV_per_atom", "volume_change_percent", "strain_along_x_percent", "strain_along_y_percent", "the_Si–O_bond_that_stretches_most_ang", "gap_eV"], "rows": ["0.0 | 0.0 | 0.0 | 0.0 | 0.0 | 0.0 | 1.613 | 6.62", "1.0 | 1.3 | 0.5 | 1.1 | 0.0 | 0.1 | 1.615 | 6.57", "2.5 | 3.14 | 3.1 | 3.0 | 0.3 | 0.2 | 1.618 | 6.49", "3.8 | 4.63 | 6.9 | 4.6 | 0.7 | 0.1 | 1.621 | 6.37", "4.4 | 4.88 | 9.3 | 5.6 | 1.3 | -0.1 | 1.622 | 6.3", "4.7 | 5.06 | 10.5 | 6.0 | 1.4 | -0.2 | 1.622 | 6.27", "5.0 | 4.64 | 11.7 | 6.5 | 1.8 | -0.4 | 1.622 | 6.25"]}, "tests_of_stability_r2SCAN": {"columns": ["strain_percent", "lowest_phonon", "stiffness_of_the_softest_long_wave_GPa"], "rows": ["4.4 | 0.74 THz at q = (0, 0, 0.5) | 13.5"]}, "path_PBEsol_strain_percent_and_stress_GPa": "0.0 -0.01; 1.0 1.11; 2.5 2.72; 3.1 3.32; 3.8 3.65; 4.1 3.83; 4.4 3.71; 5.0 3.13", "path_RPBE_strain_percent_and_stress_GPa": "0.0 0.0; 1.0 1.06; 1.75 1.71; 2.1 1.85; 2.5 2.27; 3.8 3.97; 5.0 5.93; 7.5 10.3; 10.0 14.9; 12.5 19.7; 15.0 24.5; 17.5 29.2; 20.0 33.6; 22.5 37.4; 25.0 40.5; 27.5 41.9; 28.9 42.0; 30.0 41.7; 31.2 41.2; 32.5 39.5", "at_the_highest_stress_r2SCAN": {"space_group": "C2 (5)", "stresses_xx_yy_zz_yz_xz_xy_GPa_tension_positive": [-0.03, -0.02, 5.06, 0.0, 0.0, 0.0], "bonds_in_the_cell_with_their_lengths_unstrained_and_here_ang": ["2 Si–O: 1.61 to 1.62", "4 Si–O: 1.61 to 1.61", "2 Si–O: 1.62 to 1.62", "4 Si–O: 1.62 to 1.61"], "structure": {"cell_ang": [[-2.492, 2.279, 3.756], [4.984, 0.0, 0.0], [0.0, 4.558, -3.047]], "atoms_ang": ["Si -1.224 2.604 0.749", "Si 2.449 3.038 -2.031", "Si 1.268 1.194 1.992", "O 0.116 1.756 1.015", "O -0.987 4.157 1.121", "O 0.871 5.890 0.512", "O 1.505 4.198 -1.428", "O 3.363 2.466 -0.818", "O 2.609 2.042 1.726"]}}, "gaps_there_on_HSE06's_mesh_eV": {"HSE06": 7.46, "r2SCAN": 6.27}, "notes_on_the_results": {"doubts": ["In RPBE the structure changes abruptly, or the stress dips, just past 1.75% strain and 1.71 GPa, so its highest stress may be another form's.", "The functionals peak at very different strains, so they may not fail in the same way."]}, "run_times": ["r²SCAN relaxation of the crystal, in VASP (9 atoms): 170 s on 32 vCPUs (AMD EPYC).", "r²SCAN relaxations along the path, in VASP (9 atoms): 1,281 s on 32 vCPUs (AMD EPYC).", "HSE06 single point at the peak, in VASP (9 atoms): 118 s on 32 vCPUs (AMD EPYC).", "r²SCAN single point at the peak, in VASP (9 atoms): 16 s on 32 vCPUs (AMD EPYC).", "r²SCAN phonons and stiffness of the unstrained crystal, in VASP (36 atoms): 1,230 s on 32 vCPUs (AMD EPYC).", "r²SCAN phonons and stiffness of the strained crystal, in VASP (18 atoms): 1,221 s on 32 vCPUs (AMD EPYC).", "PBEsol relaxation of the crystal, in VASP (9 atoms): 65 s on 32 vCPUs (AMD EPYC).", "PBEsol relaxations along the path, in VASP (9 atoms): 587 s on 32 vCPUs (AMD EPYC).", "RPBE relaxation of the crystal, in VASP (9 atoms): 86 s on 32 vCPUs (AMD EPYC).", "RPBE relaxations along the path, in VASP (9 atoms): 1,201 s on 32 vCPUs (AMD EPYC)."]}